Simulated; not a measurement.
{"material": "Pnma TiSi(110) on Pbcn CaNb₂O₆(010)", "family": "metals on semiconductors and insulators", "design": {"substrate": "CaNb2O6", "film": "TiSi", "fit": 1}, "method": "One abrupt interface between two stoichiometric slabs in vacuum, at 0 K, with the film strained to the substrate. Indices are on the axes of each space group's standard setting. Each crystal was relaxed beforehand in r²SCAN+rVV10 in VASP. The learned potential PET-MAD ranked its faces and endings, and with D3 chose the arrangement, and but for magnetic metals and some other magnets set the film's thinning and inner displacements and each slab's far face, which DFT holds as they are. r²SCAN+rVV10 in our DFT code (PAW, 480 eV, dipole correction) relaxed up to 6 Å on each side of the interface, and the same atoms of each slab alone, for up to three pairs of endings. The values are those of the pair with the highest work of separation less the cost of its two cuts, which is the potential's less what the bare slabs gain in DFT. Band edges are those of the unstrained bulk crystals in HSE06, plus any spin–orbit shift from r²SCAN in VASP, lined up by the atoms' potentials in each slab's middle, and followed to the interface along any field there.", "check_against_measurements": {"summary": "The barriers were compared with published measurements on 249 pairs, whatever face was measured and with a pair's two barriers related by its measured gap, and were 0.45 eV off for electrons and 0.53 for holes (root mean square), with the largest misses on wide gaps. Their differences between two substrates under one metal beat predicting none, though for electrons only narrowly without the gaps of over 5 eV, but those between two metals on one substrate didn't: they were 0.44 eV off against 0.38, though 70% of those measured at 0.2 eV or more had the right sign. The works were compared with those of 62 pairs, mostly from liquid drops on ceramics or glass and then raised by 28% (the median by which the solid metals' calculated surface energies exceed their liquids' measured surface tensions), and were 0.76 J/m² too high on average, most of all on nitrides, SiC and diamond, and their differences were worse than predicting none (1.04 against 0.54 J/m²). The dipole is unchecked. Where two metals' barriers were calculated to differ by 0.65 eV or more, the measured difference was typically a third of that, so a ranking of metals is the calculation's, and may not hold in real contacts. The 25 electron barriers that were calculated at 0.6 eV or less, with 1.5 eV or more for holes, were 0.5 eV too low on average. About a fifth of the library was added after this comparison: most of its magnets, ordered alloys and semimetals, every crystal of over 24 atoms, and those with Pr, Nd or a noble gas. Eleven electron barriers with those metals, seven of them Cr's, were then 0.77 eV off, or 0.43 without Cr on BN, which was 2.2 eV too low. Three more were stopped unfinished.", "properties": {"electron barrier": {"bar": "missed, with an error in a change of substrate of 0.63 eV, against a bar of 0.40 and 1.31 for predicting no change", "least_change_taken_as_resolved": "0.65 eV"}, "hole barrier": {"bar": "missed, with an error in a change of substrate of 0.80 eV, against a bar of 0.40 and 1.71 for predicting no change", "least_change_taken_as_resolved": "0.8 eV"}}, "failed": {"a barrier's change between two metals on one substrate": "an error of 0.44 eV, against a bar of 0.40 and 0.38 for predicting no change", "work of separation": "an error in a change of 1.04 J/m², against a bar of 0.45 and 0.54 for predicting no change"}}, "known_limit": "Against measurements of liquid metals on crystals with a gap, this method's works of separation did worse than predicting no change. They are those of ideal, clean faces, and can be many times the measured ones, above all on diamond, SiC and nitrides.", "warnings": ["Only those faces of CaNb₂O₆ that have small cells were tried, so it may have one of lower energy.", "Nothing tests how far the two crystals would react in time, or whether this interface could be grown. Other faces, endings or oxygen contents can give very different values."], "caution": "Some of these results are doubtful; see the notes after them.", "substrate": {"formula": "CaNb2O6", "space_group": "Pbcn", "lattice_lengths_A": [14.981, 5.737, 5.206], "face": "(010)", "cells_in_the_ending": 1, "outer_planes_before_relaxing": "O₄, Nb₂O₂ at 0.5 Å, Ca₂ at 1.0 Å, Nb₂O₂ at 1.5 Å", "on_the_relaxed_bare_face": "each element's outermost atom lies at a depth of 0.0 Å for O, 1.0 Å for Ca and 1.0 Å for Nb", "hse06_gap_eV": 5.28, "r2scan_rvv10_gap_without_spin_orbit_coupling_eV": 4.18, "spin_orbit_coupling_included": true, "bare_ionisation_energy_eV": 8.63, "bare_electron_affinity_eV": 3.35}, "film": {"formula": "TiSi", "space_group": "Pnma", "lattice_lengths_A": [6.5, 3.627, 4.988], "face": "(110)", "cells_in_the_ending": 1, "outer_planes_before_relaxing": "Si, Ti at 0.4 Å, Ti at 0.9 Å, Si₂ at 1.4 Å (the cut goes through a plane of Si₂, and leaves it partly filled, with Si)", "on_the_relaxed_bare_face": "each element's outermost atom lies at a depth of 0.0 Å for Si and 0.6 Å for Ti", "note": "The lattice lengths are the unstrained crystal's, and the bare levels the strained film's.", "bare_work_function_eV": 4.4}, "fit": "2 cells of TiSi(110) on 1 of CaNb₂O₆(010), with [001] along [001], in 78.0 Å² and 190 atoms; the film is strained by +4.4% and +0.6% in the plane and −1.0% along its normal", "values": {"electron_barrier_eV": 1.08, "hole_barrier_eV": 4.2, "work_of_separation_J_per_m2": 1.37, "shortest_distance_across_A": 1.72, "interface_dipole_eV": -0.04}, "standard_errors": {"work_of_separation_J_per_m2": 0.05, "electron_barrier_eV": 0.2, "hole_barrier_eV": 0.2, "interface_dipole_eV": 0.08, "shortest_distance_across_A": 0.05}, "definitions": {"electron_barrier_eV": "The substrate's conduction edge less the Fermi level.", "hole_barrier_eV": "The Fermi level less the substrate's valence edge.", "work_of_separation_J_per_m2": "The energy to part the interface into two relaxed slabs, with the film still strained.", "shortest_distance_across_A": "The shortest distance between an atom of the substrate and one of the film.", "interface_dipole_eV": "How far joining raises the film's levels against the substrate's, from where a common vacuum level puts them.", "standard_errors": "Rough allowances for tied endings, a field in a slab, charge in r²SCAN's bands or a semimetal's gap on the k-mesh. They aren't statistical, and leave out the method's own error."}, "search": ["the learned potential PET-MAD, with D3's dispersion, relaxed 32 placings of 2 pairs of endings, and has a work of separation of 1.54 J/m² for this one", "CaNb₂O₆ ends, before relaxing and in one cell of its face, in O₄, Nb₂O₂ at 0.5 Å, Ca₂ at 1.0 Å, Nb₂O₂ at 1.5 Å", "TiSi ends, before relaxing and in one cell of its face, in Si, Ti at 0.4 Å, Ti at 0.9 Å, Si₂ at 1.4 Å (the cut goes through a plane of Si₂, and leaves it partly filled, with Si)"], "other_endings": ["in the same DFT with TiSi ending in Ti, Si₂ at 0.6 Å, Ti at 1.1 Å, Ti at 1.6 Å, which ranks 0.02 J/m² behind: electron barrier 0.69 eV, hole barrier 4.59 eV, dipole +0.12 eV and work of separation 1.27 J/m², with a bare work function of 4.17 eV for TiSi and Si–O nearest across (its joined cell's furthest atom, of O, moved 0.51 Å)", "another pair of endings ties with the first, in this ranking or in the potential's alone, so its values could have come first"], "bonding": "shortest distance across 1.72 Å (Si–O, the film's atom first); contacts within 1.17 times their covalent radii and 0.7 Å of both atoms' shortest: Si–O 1.3 per nm² at 1.72 Å, Ti–O 7.7 per nm² at 1.85–2.20 Å, Si–Nb 3.8 per nm² at 2.78–3.03 Å, Si–Ca 1.3 per nm² at 3.13 Å", "structure": {"cell_A": [[5.206, 0.0, 0.0], [0.0, 14.981, 0.0], [0.0, 0.0, 46.08]], "symbols": "O O O O O O Nb Nb Ca Ca Nb Nb O O O O O O O O O O O O Nb Nb Ca Ca Nb Nb O O O O O O O O O O O O Nb Nb Ca Ca Nb Nb O O O O O O O O O O O O Nb Nb Ca Ca Nb Nb O O O O O O O O O O O O Nb Nb Ca Ca Nb Nb O O O O O O O O O O O O Nb Nb Ca Ca Nb Nb O O O O O O O O O O O O Nb Nb Ca Ca Nb Nb O O O O O O Si Ti Ti Si Si Ti Ti Si Si Ti Ti Si Si Ti Ti Si Si Ti Ti Si Si Ti Ti Si Si Ti Ti Si Si Ti Ti Si Si Ti Ti Si Si Ti Ti Si Si Ti Ti Si Si Ti Ti Si Si Ti Ti Si Si Ti Ti Si Si Ti Ti Si Si Ti Ti Si", "substrate_atoms": 126, "positions_from_the_learned_potential_A": [[2.27, 13.39, 6.83], [0.32, 1.59, 6.83], [3.01, 8.97, 7.07], [4.8, 6.01, 7.07], [4.85, 11.35, 7.27], [2.95, 3.64, 7.27], [1.14, 12.49, 7.86], [1.45, 2.49, 7.85], [1.3, 7.49, 7.84], [3.9, 14.98, 8.03], [3.77, 10.05, 8.25], [4.03, 4.93, 8.26], [2.17, 11.18, 8.77], [0.43, 3.8, 8.77], [0.38, 13.77, 8.87], [2.22, 1.21, 8.87], [0.05, 9.01, 8.92], [2.56, 5.98, 8.92], [5.18, 6.03, 9.77], [2.63, 8.95, 9.76], [4.76, 1.37, 9.89], [3.04, 13.61, 9.89], [3.14, 3.83, 10.17], [4.67, 11.15, 10.17], [1.46, 5.07, 10.47], [1.15, 9.91, 10.47], [1.3, 14.98, 10.68], [3.9, 7.49, 10.99], [4.15, 2.49, 11.15], [3.66, 12.5, 11.15], [0.61, 3.67, 11.51], [2.0, 11.31, 11.5], [2.09, 6.21, 11.69], [0.51, 8.78, 11.69], [2.68, 1.48, 11.86], [5.13, 13.5, 11.86], [2.54, 13.5, 12.63], [0.06, 1.48, 12.63], [3.09, 8.82, 12.79], [4.72, 6.16, 12.79], [4.56, 11.34, 13.04], [3.25, 3.64, 13.04], [1.04, 12.51, 13.32], [1.56, 2.47, 13.32], [1.3, 7.49, 13.53], [3.9, 0.0, 13.82], [3.64, 9.96, 14.04], [4.16, 5.02, 14.04], [1.96, 11.13, 14.32], [0.65, 3.85, 14.32], [0.49, 13.65, 14.57], [2.11, 1.33, 14.57], [5.15, 8.97, 14.72], [2.66, 6.01, 14.72], [0.06, 6.01, 15.5], [2.54, 8.97, 15.5], [4.72, 1.33, 15.65], [3.09, 13.65, 15.65], [3.25, 3.85, 15.9], [4.56, 11.13, 15.9], [1.56, 5.02, 16.19], [1.04, 9.96, 16.19], [1.3, 0.0, 16.4], [3.9, 7.49, 16.69], [4.16, 2.47, 16.91], [3.64, 12.51, 16.91], [0.65, 3.64, 17.19], [1.96, 11.34, 17.19], [2.11, 6.16, 17.44], [0.49, 8.82, 17.44], [2.66, 1.48, 17.59], [5.15, 13.5, 17.59], [2.54, 13.5, 18.37], [0.06, 1.48, 18.37], [3.09, 8.82, 18.52], [4.72, 6.16, 18.52], [4.56, 11.34, 18.77], [3.25, 3.64, 18.77], [1.04, 12.51, 19.05], [1.56, 2.47, 19.05], [1.3, 7.49, 19.27], [3.9, 0.0, 19.56], [3.64, 9.96, 19.77], [4.16, 5.02, 19.77], [1.96, 11.13, 20.06], [0.65, 3.85, 20.06], [0.49, 13.65, 20.31], [2.11, 1.33, 20.31], [5.15, 8.97, 20.46], [2.66, 6.01, 20.46], [0.05, 6.03, 21.28], [2.55, 8.98, 21.27], [4.77, 1.34, 21.35], [3.1, 13.61, 21.37], [3.26, 3.86, 21.63], [4.52, 11.09, 21.67], [1.58, 5.08, 21.91], [1.04, 9.99, 21.89], [1.29, 14.9, 22.09], [3.93, 7.54, 22.44], [4.23, 2.51, 22.56], [3.6, 12.49, 22.65], [0.66, 3.68, 22.96], [1.89, 11.28, 23.09], [2.16, 6.22, 23.15], [0.48, 8.85, 23.14], [2.72, 1.46, 23.25], [5.1, 13.39, 23.34], [2.41, 13.51, 23.98], [0.09, 1.49, 24.06], [3.25, 8.85, 24.41], [4.87, 6.2, 24.37], [4.49, 11.34, 24.7], [3.19, 3.71, 24.45], [1.06, 12.36, 24.88], [1.65, 2.44, 24.67], [1.34, 7.68, 24.83], [3.78, 0.02, 24.9], [3.47, 10.07, 25.73], [4.35, 4.88, 25.46], [1.54, 10.45, 25.82], [0.65, 3.66, 25.89], [0.23, 13.89, 25.81], [2.37, 1.46, 25.98], [4.01, 8.56, 26.88], [2.72, 6.19, 26.09], [5.01, 9.33, 39.25], [2.43, 1.29, 38.66], [3.7, 11.45, 38.15], [1.14, 10.89, 38.11], [3.71, 14.01, 37.82], [1.07, 13.28, 37.18], [5.03, 1.12, 36.76], [2.33, 0.37, 36.36], [4.98, 11.09, 36.05], [2.44, 10.36, 35.7], [3.74, 13.23, 35.24], [1.24, 12.48, 34.8], [3.83, 0.72, 34.52], [1.12, 14.96, 34.12], [5.03, 10.31, 33.65], [2.33, 9.58, 33.26], [4.93, 12.81, 32.97], [2.42, 12.07, 32.57], [3.72, 14.93, 32.11], [1.23, 14.18, 31.7], [3.85, 9.9, 31.4], [1.16, 9.15, 30.98], [5.07, 12.02, 30.51], [2.4, 11.28, 30.11], [4.93, 14.59, 29.89], [2.44, 13.8, 29.45], [3.79, 9.12, 28.89], [1.1, 0.95, 28.47], [3.91, 11.52, 28.2], [1.24, 10.89, 27.83], [0.03, 13.58, 27.6], [2.57, 13.03, 27.03], [5.01, 1.84, 39.25], [2.43, 8.78, 38.66], [3.7, 3.96, 38.15], [1.14, 3.4, 38.11], [3.71, 6.52, 37.82], [1.07, 5.79, 37.18], [5.03, 8.61, 36.76], [2.33, 7.86, 36.36], [4.98, 3.6, 36.05], [2.44, 2.87, 35.7], [3.74, 5.74, 35.24], [1.24, 4.99, 34.8], [3.83, 8.21, 34.52], [1.12, 7.47, 34.12], [5.03, 2.82, 33.65], [2.33, 2.09, 33.26], [4.93, 5.31, 32.97], [2.42, 4.58, 32.57], [3.73, 7.43, 32.11], [1.21, 6.7, 31.75], [3.81, 2.43, 31.41], [1.11, 1.68, 31.02], [4.98, 4.57, 30.53], [2.29, 3.79, 30.14], [4.99, 7.07, 29.89], [2.49, 6.27, 29.66], [3.69, 1.71, 29.0], [1.28, 8.31, 28.44], [3.67, 4.21, 28.2], [0.96, 3.52, 27.94], [4.22, 6.71, 27.46], [1.54, 6.06, 27.34]], "relaxed_positions_A": [[2.27, 13.39, 6.83], [0.32, 1.59, 6.83], [3.01, 8.97, 7.07], [4.8, 6.01, 7.07], [4.85, 11.35, 7.27], [2.95, 3.64, 7.27], [1.14, 12.49, 7.86], [1.45, 2.49, 7.85], [1.3, 7.49, 7.84], [3.9, 14.98, 8.03], [3.77, 10.05, 8.25], [4.03, 4.93, 8.26], [2.17, 11.18, 8.77], [0.43, 3.8, 8.77], [0.38, 13.77, 8.87], [2.22, 1.21, 8.87], [0.05, 9.01, 8.92], [2.56, 5.98, 8.92], [5.18, 6.03, 9.77], [2.63, 8.95, 9.76], [4.76, 1.37, 9.89], [3.04, 13.61, 9.89], [3.14, 3.83, 10.17], [4.67, 11.15, 10.17], [1.46, 5.07, 10.47], [1.15, 9.91, 10.47], [1.3, 14.98, 10.68], [3.9, 7.49, 10.99], [4.15, 2.49, 11.15], [3.66, 12.5, 11.15], [0.61, 3.67, 11.51], [2.0, 11.31, 11.5], [2.09, 6.21, 11.69], [0.51, 8.78, 11.69], [2.68, 1.48, 11.86], [5.13, 13.5, 11.86], [2.54, 13.5, 12.63], [0.06, 1.48, 12.63], [3.09, 8.82, 12.79], [4.72, 6.16, 12.79], [4.56, 11.34, 13.04], [3.25, 3.64, 13.04], [1.04, 12.51, 13.32], [1.56, 2.47, 13.32], [1.3, 7.49, 13.53], [3.9, 0.0, 13.82], [3.64, 9.96, 14.04], [4.16, 5.02, 14.04], [1.96, 11.13, 14.32], [0.65, 3.85, 14.32], [0.49, 13.65, 14.57], [2.11, 1.33, 14.57], [5.15, 8.97, 14.72], [2.66, 6.01, 14.72], [0.06, 6.01, 15.5], [2.54, 8.97, 15.5], [4.72, 1.33, 15.65], [3.09, 13.65, 15.65], [3.25, 3.85, 15.9], [4.56, 11.13, 15.9], [1.56, 5.02, 16.19], [1.04, 9.96, 16.19], [1.3, 0.0, 16.4], [3.9, 7.49, 16.69], [4.16, 2.47, 16.91], [3.64, 12.51, 16.91], [0.65, 3.64, 17.19], [1.96, 11.34, 17.19], [2.11, 6.16, 17.44], [0.49, 8.82, 17.44], [2.66, 1.48, 17.59], [5.15, 13.5, 17.59], [2.54, 13.5, 18.37], [0.06, 1.48, 18.37], [3.09, 8.82, 18.52], [4.72, 6.16, 18.52], [4.56, 11.34, 18.77], [3.25, 3.64, 18.77], [1.04, 12.51, 19.05], [1.56, 2.47, 19.05], [1.3, 7.49, 19.27], [3.9, 0.0, 19.56], [3.64, 9.96, 19.77], [4.16, 5.02, 19.77], [1.96, 11.13, 20.06], [0.65, 3.85, 20.06], [0.49, 13.65, 20.31], [2.11, 1.33, 20.31], [5.15, 8.97, 20.46], [2.66, 6.01, 20.46], [0.07, 6.03, 21.26], [2.55, 8.98, 21.24], [4.77, 1.35, 21.32], [3.1, 13.62, 21.37], [3.25, 3.87, 21.61], [4.53, 11.09, 21.67], [1.59, 5.08, 21.93], [1.04, 10.0, 21.91], [1.29, 14.89, 22.15], [3.95, 7.58, 22.48], [4.22, 2.49, 22.56], [3.59, 12.5, 22.68], [0.65, 3.69, 22.95], [1.91, 11.27, 23.06], [2.2, 6.23, 23.16], [0.54, 8.82, 23.15], [2.72, 1.47, 23.22], [5.09, 13.43, 23.34], [2.41, 13.49, 23.99], [0.11, 1.47, 24.01], [3.3, 8.87, 24.43], [4.95, 6.18, 24.31], [4.5, 11.35, 24.68], [3.2, 3.7, 24.44], [1.02, 12.35, 24.94], [1.64, 2.44, 24.69], [1.41, 7.7, 24.87], [3.8, -0.01, 24.89], [3.49, 10.08, 25.81], [4.36, 4.91, 25.42], [1.55, 10.45, 25.82], [0.58, 3.6, 25.91], [0.27, 13.91, 25.81], [2.34, 1.39, 25.91], [3.82, 8.49, 26.94], [2.82, 6.15, 26.09], [4.94, 9.32, 39.34], [2.36, 1.28, 38.75], [3.62, 11.44, 38.23], [1.06, 10.89, 38.19], [3.64, 14.0, 37.91], [1.0, 13.28, 37.27], [4.96, 1.12, 36.84], [2.26, 0.36, 36.45], [4.91, 11.08, 36.14], [2.36, 10.35, 35.79], [3.66, 13.22, 35.32], [1.17, 12.48, 34.88], [3.76, 0.71, 34.61], [1.04, 14.95, 34.21], [4.96, 10.31, 33.74], [2.26, 9.57, 33.34], [4.86, 12.8, 33.05], [2.35, 12.07, 32.66], [3.65, 14.93, 32.17], [1.15, 14.19, 31.76], [3.78, 9.92, 31.47], [1.1, 9.2, 31.08], [5.03, 12.05, 30.56], [2.35, 11.3, 30.15], [4.87, 14.61, 29.92], [2.4, 13.83, 29.51], [3.76, 9.13, 28.9], [1.07, 0.98, 28.53], [3.91, 11.52, 28.23], [1.24, 10.93, 27.83], [0.06, 13.58, 27.62], [2.64, 13.06, 27.08], [4.94, 1.83, 39.34], [2.36, 8.77, 38.75], [3.62, 3.95, 38.23], [1.06, 3.4, 38.19], [3.64, 6.51, 37.91], [1.0, 5.78, 37.27], [4.96, 8.61, 36.84], [2.26, 7.85, 36.45], [4.91, 3.59, 36.14], [2.36, 2.86, 35.79], [3.66, 5.73, 35.32], [1.17, 4.99, 34.88], [3.76, 8.2, 34.61], [1.04, 7.46, 34.21], [4.96, 2.82, 33.74], [2.26, 2.08, 33.34], [4.86, 5.31, 33.05], [2.35, 4.58, 32.66], [3.64, 7.44, 32.18], [1.14, 6.71, 31.82], [3.72, 2.46, 31.49], [1.01, 1.7, 31.1], [4.89, 4.59, 30.56], [2.19, 3.82, 30.21], [4.92, 7.12, 29.98], [2.41, 6.33, 29.71], [3.6, 1.74, 29.09], [1.19, 8.35, 28.51], [3.52, 4.21, 28.25], [0.84, 3.55, 27.97], [4.36, 6.7, 27.56], [1.67, 5.99, 27.34]], "largest_force_eV_per_A": 0.083}, "notes_on_the_results": {"warnings": ["The joined cell has rearranged, moving an atom of O in CaNb₂O₆ by 1.6 Å, and another search could end elsewhere."]}, "run_times": ["structure search with the learned potential PET-MAD and D3 (190 atoms): 523 s on 16 vCPUs (AMD EPYC).", "r²SCAN+rVV10 potentials and edges of a bulk crystal in our DFT code (36 atoms): 12 s on 16 vCPUs (AMD EPYC).", "HSE06 band edges of a bulk crystal in our DFT code (36 atoms): 21 s on 60 vCPUs (AMD EPYC).", "r²SCAN+rVV10 relaxation of a slab in our DFT code, 5 runs (64 to 190 atoms): 40 to 1,188 s each on 16 vCPUs (AMD EPYC, Intel Xeon).", "r²SCAN+rVV10 single point of a slab in our DFT code, 5 runs (64 to 190 atoms): 39 to 504 s each on 16 vCPUs (AMD EPYC)."]}